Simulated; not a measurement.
{"formula": "Zr2Ti3Ir", "space_group": "R-3m", "property": "orbital make-up of the electronic states", "method": {"name": "r²SCAN, with Löwdin's projections of the states", "program": "our DFT code", "known_error": "In our tests on 61 crystals, our DFT code and VASP agreed within 0.05 eV on a centre and 1 point on a share nine times in ten, but another choice of orbitals often changes a share by 10 to 60% of itself, and typically moves a centre by 0.1 eV, or by 0.3 for an early metal's d and 0.7 for a metal's p."}, "notes": ["Our DFT code projects the states on free atoms' orbitals, made orthogonal by Löwdin's method, and our own script averages over energy, so counts and shares are approximate.", "A shell's centre is the mean energy of the middle 80% of its filled states, over all its element's atoms, and its marks are the means around their 10% and 90% points. Its count includes its share of the bonds, so a formally empty shell has one too.", "Energies are from the Fermi level, and states are counted down to −12 eV, or −17 for Zr 4d and Ti 3d. A shell may have gaps between its marks, so its centre is a mean and needn't be a level. Weight in a distant band can pull a mark far out, and the centre too.", "Densities of states are of both spins, and are converged to about 5%, except beside narrow peaks and in dips. Those at the Fermi level are averaged over about 0.1 eV, so beside a steep edge they take in its tail.", "The rest of the states lies in shells that aren't named, such as most elements' outer s, or in no orbital, as between the atoms. Most metals' empty p shells aren't projected on, so their neighbours' counts and shares take in part of that weight.", "These states are calculated without spin–orbit coupling, which would split Ir 5d."], "caution": "The crystal's structure or ground state is in some doubt; see the notes after the results.", "structure": {"cell": {"a": 5.592, "c": 12.179}, "sites": [["Zr", "6c", 0, 0, 0.3755], ["Ti", "9d", 0.5, 0, 0.5], ["Ir", "3a", 0, 0, 0]], "relaxed_in": "r²SCAN", "starting_structure": "a guess, made by putting other elements into another crystal's structure, and relaxing or resizing it with learned potentials"}, "values": {"filled_shells": {"Zr 4d": {"electrons_per_atom": 3.2, "centre_eV": -1.25, "lower_mark_eV": -3.4, "upper_mark_eV": -0.3}, "Ti 3d": {"electrons_per_atom": 2.9, "centre_eV": -1.36, "lower_mark_eV": -3.7, "upper_mark_eV": -0.2}, "Ir 5d": {"electrons_per_atom": 7.9, "centre_eV": -3.38, "lower_mark_eV": -4.1, "upper_mark_eV": -2.2}}, "states_at_the_fermi_level_per_eV_per_atom": 1.07, "mean_states_per_eV_per_atom_in_ranges_from_the_fermi_level": {"−1.5 to 0 eV": 1.28, "−0.3 to 0 eV": 1.17, "0 to 0.3 eV": 1.12, "0 to 1.5 eV": 0.95}, "shares_at_the_fermi_level_percent": {"Ti 3d": 60, "Zr 4d": 22, "Ir 5d": 2, "the rest": 16}, "states_at_the_fermi_level_per_eV_per_atom_of_its_element": {"Zr 4d": 0.72, "Ti 3d": 1.29, "Ir 5d": 0.12}}, "ground_state": {"method": "r²SCAN", "program": "our DFT code", "energy_above_hull_meV_per_atom": 0, "magnetic_order": "none"}, "notes_on_the_results": {"notes": ["Within 1.5 eV of the Fermi level the density of states, per eV and atom and averaged over about 0.1 eV, is highest (1.95) at −0.65 eV. It stays above half of that from −1.13 to +0.28 eV. Within 1.5 eV of the Fermi level it is lowest (0.41) at +0.65 eV.", "The remaining notes are on the crystal's structure and ground state.", "Learned potentials relaxed some other structures of this formula and put them higher, and DFT didn't calculate them, so one may still be lower."]}, "run_times": {"this_property": ["Our DFT code, r²SCAN single point with density of states (6 atoms, 8×8×8 k-mesh, 15×15×15 k-mesh for the density of states): 15 s on 16 vCPUs (AMD EPYC)."]}}